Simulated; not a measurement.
{"material": "Pm-3m Pd₃Sn(110) on Pnma Sr₃GeO(100)", "family": "metals on semiconductors and insulators", "design": {"substrate": "Sr3GeO", "film": "Pd3Sn", "fit": 1}, "method": "One abrupt interface between two stoichiometric slabs in vacuum, at 0 K, with the film strained to the substrate. Indices are on the axes of each space group's standard setting. Each crystal was relaxed beforehand in r²SCAN+rVV10 in VASP. The learned potential PET-MAD ranked its faces and endings, and with D3 chose the arrangement, and but for magnetic metals and some other magnets set the film's thinning and inner displacements and each slab's far face, which DFT holds as they are. r²SCAN+rVV10 in our DFT code (PAW, 480 eV, dipole correction) relaxed up to 6 Å on each side of the interface, and the same atoms of each slab alone, for up to three pairs of endings. The values are those of the pair with the highest work of separation less the cost of its two cuts, which is the potential's less what the bare slabs gain in DFT. Band edges are those of the unstrained bulk crystals in HSE06, plus any spin–orbit shift from r²SCAN in VASP, lined up by the atoms' potentials in each slab's middle, and followed to the interface along any field there.", "check_against_measurements": {"summary": "The barriers were compared with published measurements on 249 pairs, whatever face was measured and with a pair's two barriers related by its measured gap, and were 0.45 eV off for electrons and 0.53 for holes (root mean square), with the largest misses on wide gaps. Their differences between two substrates under one metal beat predicting none, though for electrons only narrowly without the gaps of over 5 eV, but those between two metals on one substrate didn't: they were 0.44 eV off against 0.38, though 70% of those measured at 0.2 eV or more had the right sign. The works were compared with those of 62 pairs, mostly from liquid drops on ceramics or glass and then raised by 28% (the median by which the solid metals' calculated surface energies exceed their liquids' measured surface tensions), and were 0.76 J/m² too high on average, most of all on nitrides, SiC and diamond, and their differences were worse than predicting none (1.04 against 0.54 J/m²). The dipole is unchecked. Where two metals' barriers were calculated to differ by 0.65 eV or more, the measured difference was typically a third of that, so a ranking of metals is the calculation's, and may not hold in real contacts. The 25 electron barriers that were calculated at 0.6 eV or less, with 1.5 eV or more for holes, were 0.5 eV too low on average. About a fifth of the library was added after this comparison: most of its magnets, ordered alloys and semimetals, every crystal of over 24 atoms, and those with Pr, Nd or a noble gas. Eleven electron barriers with those metals, seven of them Cr's, were then 0.77 eV off, or 0.43 without Cr on BN, which was 2.2 eV too low. Three more were stopped unfinished.", "properties": {"electron barrier": {"bar": "missed, with an error in a change of substrate of 0.63 eV, against a bar of 0.40 and 1.31 for predicting no change", "least_change_taken_as_resolved": "0.65 eV"}, "hole barrier": {"bar": "missed, with an error in a change of substrate of 0.80 eV, against a bar of 0.40 and 1.71 for predicting no change", "least_change_taken_as_resolved": "0.8 eV"}}, "failed": {"a barrier's change between two metals on one substrate": "an error of 0.44 eV, against a bar of 0.40 and 0.38 for predicting no change", "work of separation": "an error in a change of 1.04 J/m², against a bar of 0.45 and 0.54 for predicting no change"}}, "known_limit": "Against measurements of liquid metals on crystals with a gap, this method's works of separation did worse than predicting no change. They are those of ideal, clean faces, and can be many times the measured ones, above all on diamond, SiC and nitrides.", "warnings": ["Nothing tests how far the two crystals would react in time, or whether this interface could be grown. Other faces, endings or oxygen contents can give very different values."], "caution": "Some of these results are doubtful; see the notes after them.", "substrate": {"formula": "Sr3GeO", "space_group": "Pnma", "lattice_lengths_A": [7.117, 10.069, 7.128], "face": "(100)", "cells_in_the_ending": 1, "outer_planes_before_relaxing": "Sr, Sr at 0.3 Å, Sr₂Ge₂O₂ at 2.0 Å (the cut goes through a plane of Sr₂, and leaves it partly filled, with Sr)", "on_the_relaxed_bare_face": "each element's outermost atom lies at a depth of 0.0 Å for Sr, 1.3 Å for O and 1.6 Å for Ge", "hse06_gap_eV": 0.66, "r2scan_rvv10_gap_without_spin_orbit_coupling_eV": 0.51, "spin_orbit_coupling_included": true, "bare_ionisation_energy_eV": 1.95, "bare_electron_affinity_eV": 1.29}, "film": {"formula": "Pd3Sn", "space_group": "Pm-3m", "lattice_lengths_A": [3.993, 3.993, 3.993], "face": "(110)", "cells_in_the_ending": 1, "outer_planes_before_relaxing": "Pd₂, PdSn at 1.4 Å, Pd₂ at 2.8 Å", "on_the_relaxed_bare_face": "each element's outermost atom lies at a depth of 0.0 Å for Pd and 1.1 Å for Sn", "note": "The lattice lengths are the unstrained crystal's, and the bare levels the strained film's.", "bare_work_function_eV": 4.35}, "fit": "3 cells of Pd₃Sn(110) on 1 of Sr₃GeO(100), with [1-11] along [001], in 71.8 Å² and 130 atoms; the film is strained by +3.1% and +2.9% in the plane and −2.0% along its normal", "values": {"electron_barrier_eV": 0.75, "hole_barrier_eV": -0.1, "work_of_separation_J_per_m2": 2.21, "shortest_distance_across_A": 2.29, "interface_dipole_eV": 2.3}, "standard_errors": {"electron_barrier_eV": 0.2, "hole_barrier_eV": 0.2, "interface_dipole_eV": 0.2}, "definitions": {"electron_barrier_eV": "The substrate's conduction edge less the Fermi level.", "hole_barrier_eV": "The Fermi level less the substrate's valence edge.", "work_of_separation_J_per_m2": "The energy to part the interface into two relaxed slabs, with the film still strained.", "shortest_distance_across_A": "The shortest distance between an atom of the substrate and one of the film.", "interface_dipole_eV": "How far joining raises the film's levels against the substrate's, from where a common vacuum level puts them.", "standard_errors": "Rough allowances for tied endings, a field in a slab, charge in r²SCAN's bands or a semimetal's gap on the k-mesh. They aren't statistical, and leave out the method's own error."}, "search": ["the learned potential PET-MAD, with D3's dispersion, relaxed 96 placings of 6 pairs of endings, and has a work of separation of 2.31 J/m² for this one", "Sr₃GeO ends, before relaxing and in one cell of its face, in Sr, Sr at 0.3 Å, Sr₂Ge₂O₂ at 2.0 Å (the cut goes through a plane of Sr₂, and leaves it partly filled, with Sr)", "Pd₃Sn ends, before relaxing and in one cell of its face, in Pd₂, PdSn at 1.4 Å, Pd₂ at 2.8 Å"], "other_endings": ["in the same DFT with Sr₃GeO ending in Sr₂, Sr₂Ge₂O₂ at 1.6 Å, which ranks 0.20 J/m² behind: electron barrier 0.82 eV, hole barrier −0.16 eV, dipole +2.20 eV and work of separation 1.96 J/m², with a bare ionisation energy of 1.99 eV for Sr₃GeO and Pd–Ge nearest across (its joined cell's furthest atom, of Sr, moved 0.74 Å; less sure, for charge in r²SCAN's own bands and a negative barrier)", "in the same DFT with Sr₃GeO ending in Sr₂, Sr₂Ge₂O₂ at 1.6 Å and Pd₃Sn ending in Pd, PdSn at 1.4 Å, Pd₂ at 2.8 Å (the cut goes through a plane of Pd₂, and leaves it partly filled, with Pd), which ranks 0.29 J/m² behind: electron barrier 0.85 eV, hole barrier −0.20 eV, dipole +2.20 eV and work of separation 2.03 J/m², with a bare ionisation energy of 1.99 eV for Sr₃GeO, a bare work function of 4.39 eV for Pd₃Sn and Pd–Ge nearest across (its joined cell's furthest atom, of Pd, moved 2.91 Å; less sure, for charge in r²SCAN's own bands, a negative barrier, a rearranged joined cell and a rearranged bare slab)"], "bonding": "shortest distance across 2.29 Å (Pd–O, the film's atom first); contacts within 1.17 times their covalent radii and 0.7 Å of both atoms' shortest: Pd–O 1.4 per nm² at 2.29 Å, Pd–Ge 5.6 per nm² at 2.45–2.74 Å, Pd–Sr 23.7 per nm² at 2.84–3.58 Å, Sn–Sr 2.8 per nm² at 3.42–3.45 Å", "structure": {"cell_A": [[7.128, 0.0, 0.0], [0.0, 10.069, 0.0], [0.0, 0.0, 50.4]], "symbols": "Sr Sr Ge Sr O O Sr Ge Sr Sr Sr Sr Ge Sr O O Sr Ge Sr Sr Sr Sr Ge Sr O O Sr Ge Sr Sr Sr Sr Ge Sr O O Sr Ge Sr Sr Sr Sr Ge Sr O O Sr Ge Sr Sr Sr Sr Ge Sr O O Sr Ge Sr Sr Sr Sr Ge Sr O O Sr Ge Sr Sr Pd Sn Pd Pd Pd Sn Pd Pd Pd Sn Pd Pd Pd Sn Pd Pd Pd Sn Pd Pd Pd Sn Pd Pd Pd Sn Pd Pd Pd Sn Pd Pd Pd Sn Pd Pd Pd Sn Pd Pd Pd Sn Pd Pd Pd Sn Pd Pd Pd Sn Pd Pd Pd Sn Pd Pd Pd Sn Pd Pd", "substrate_atoms": 70, "positions_from_the_learned_potential_A": [[6.18, 5.04, 6.55], [1.11, 0.03, 6.61], [0.1, 7.49, 8.07], [3.78, 2.51, 7.77], [3.23, 10.05, 7.86], [4.01, 5.01, 7.78], [3.36, 7.48, 7.74], [0.01, 2.48, 8.1], [5.47, 9.83, 9.37], [5.32, 5.29, 9.78], [1.97, 0.21, 9.94], [1.79, 4.81, 9.61], [3.59, 7.58, 11.35], [6.76, 2.49, 11.42], [7.1, 10.06, 11.47], [0.01, 5.02, 11.48], [0.38, 7.55, 11.48], [3.53, 2.58, 11.54], [5.17, 9.77, 13.06], [5.17, 5.33, 13.06], [1.61, 0.29, 13.4], [1.61, 4.74, 13.4], [7.1, 7.55, 14.89], [3.97, 2.52, 14.96], [3.56, 0.0, 15.01], [3.56, 5.03, 15.01], [3.16, 7.55, 15.05], [0.03, 2.52, 15.13], [5.52, 9.77, 16.62], [5.52, 5.33, 16.62], [1.95, 0.29, 16.96], [1.95, 4.74, 16.96], [3.59, 7.55, 18.45], [6.72, 2.52, 18.52], [0.0, 0.0, 18.57], [0.0, 5.03, 18.57], [0.41, 7.55, 18.61], [3.54, 2.52, 18.68], [5.17, 9.77, 20.18], [5.17, 5.33, 20.18], [1.61, 0.29, 20.52], [1.61, 4.74, 20.52], [7.1, 7.55, 22.01], [3.97, 2.52, 22.08], [3.56, 0.0, 22.13], [3.56, 5.03, 22.13], [3.16, 7.55, 22.17], [0.03, 2.52, 22.24], [5.52, 9.77, 23.73], [5.52, 5.33, 23.73], [1.95, 0.29, 24.08], [1.95, 4.74, 24.08], [3.6, 7.48, 25.55], [6.78, 2.55, 25.67], [0.03, 10.06, 25.64], [0.05, 5.07, 25.67], [0.35, 7.56, 25.78], [3.57, 2.51, 25.65], [5.08, 9.92, 27.06], [5.43, 5.26, 27.74], [1.66, 0.19, 27.84], [1.92, 4.81, 27.38], [0.1, 7.49, 29.21], [3.84, 2.56, 29.41], [3.82, 10.04, 29.02], [3.39, 5.05, 29.21], [3.42, 7.6, 29.43], [6.99, 2.66, 28.88], [5.9, 10.04, 30.35], [1.28, 4.82, 30.79], [3.45, 2.92, 43.76], [5.82, 4.6, 43.85], [1.04, 3.73, 42.65], [5.86, 2.1, 42.65], [5.83, 4.59, 41.16], [3.45, 2.92, 41.14], [5.82, 2.08, 39.85], [1.08, 3.76, 39.85], [3.45, 2.92, 38.45], [5.83, 4.6, 38.45], [1.07, 3.76, 37.06], [5.83, 2.08, 37.06], [5.83, 4.58, 35.78], [3.45, 2.91, 35.63], [5.8, 2.14, 34.23], [1.11, 3.74, 34.23], [3.39, 2.79, 32.77], [5.95, 4.74, 33.16], [1.33, 1.68, 30.59], [6.05, 2.76, 31.45], [5.83, 9.63, 43.76], [1.07, 1.24, 43.85], [3.41, 0.38, 42.65], [1.11, 8.82, 42.65], [1.08, 1.24, 41.16], [5.83, 9.63, 41.14], [1.07, 8.79, 39.85], [3.45, 0.4, 39.85], [5.83, 9.63, 38.45], [1.07, 1.24, 38.45], [3.45, 0.4, 37.06], [1.07, 8.79, 37.06], [1.06, 1.27, 35.75], [5.83, 9.67, 35.76], [1.12, 8.89, 34.26], [3.45, 0.45, 34.37], [5.77, 9.59, 33.13], [0.99, 1.21, 33.07], [3.3, 0.16, 31.72], [1.2, 8.51, 31.38], [1.07, 6.27, 43.76], [3.45, 7.95, 43.85], [5.79, 7.09, 42.65], [3.49, 5.46, 42.65], [3.45, 7.95, 41.16], [1.08, 6.28, 41.14], [3.45, 5.43, 39.85], [5.83, 7.12, 39.85], [1.07, 6.28, 38.45], [3.45, 7.95, 38.45], [5.83, 7.11, 37.06], [3.45, 5.44, 37.06], [3.43, 7.94, 35.65], [1.11, 6.25, 35.77], [3.49, 5.34, 34.21], [5.83, 7.14, 34.35], [1.11, 6.4, 33.16], [3.57, 7.75, 32.85], [6.01, 7.14, 31.48], [4.14, 5.14, 31.39]], "relaxed_positions_A": [[6.18, 5.04, 6.55], [1.11, 0.03, 6.61], [0.1, 7.49, 8.07], [3.78, 2.51, 7.77], [3.23, 10.05, 7.86], [4.01, 5.01, 7.78], [3.36, 7.48, 7.74], [0.01, 2.48, 8.1], [5.47, 9.83, 9.37], [5.32, 5.29, 9.78], [1.97, 0.21, 9.94], [1.79, 4.81, 9.61], [3.59, 7.58, 11.35], [6.76, 2.49, 11.42], [7.1, 10.06, 11.47], [0.01, 5.02, 11.48], [0.38, 7.55, 11.48], [3.53, 2.58, 11.54], [5.17, 9.77, 13.06], [5.17, 5.33, 13.06], [1.61, 0.29, 13.4], [1.61, 4.74, 13.4], [7.1, 7.55, 14.89], [3.97, 2.52, 14.96], [3.56, 0.0, 15.01], [3.56, 5.03, 15.01], [3.16, 7.55, 15.05], [0.03, 2.52, 15.13], [5.52, 9.77, 16.62], [5.52, 5.33, 16.62], [1.95, 0.29, 16.96], [1.95, 4.74, 16.96], [3.59, 7.55, 18.45], [6.72, 2.52, 18.52], [0.0, 0.0, 18.57], [0.0, 5.03, 18.57], [0.41, 7.55, 18.61], [3.54, 2.52, 18.68], [5.17, 9.77, 20.18], [5.17, 5.33, 20.18], [1.61, 0.29, 20.52], [1.61, 4.74, 20.52], [7.1, 7.55, 22.01], [3.97, 2.52, 22.08], [3.56, 0.0, 22.13], [3.56, 5.03, 22.13], [3.16, 7.55, 22.17], [0.03, 2.52, 22.24], [5.52, 9.77, 23.73], [5.52, 5.33, 23.73], [1.95, 0.29, 24.08], [1.95, 4.74, 24.08], [3.59, 7.45, 25.62], [6.79, 2.54, 25.66], [0.04, 10.04, 25.65], [0.03, 5.06, 25.68], [0.34, 7.55, 25.72], [3.57, 2.5, 25.72], [5.07, 9.9, 27.03], [5.4, 5.24, 27.7], [1.67, 0.15, 27.81], [1.88, 4.83, 27.38], [0.12, 7.42, 29.29], [3.83, 2.52, 29.37], [3.81, 10.0, 28.98], [3.36, 5.03, 29.19], [3.41, 7.57, 29.46], [6.96, 2.63, 28.94], [5.88, 10.0, 30.31], [1.31, 4.75, 30.84], [3.45, 2.95, 43.79], [5.82, 4.63, 43.88], [1.04, 3.76, 42.68], [5.86, 2.14, 42.68], [5.83, 4.63, 41.19], [3.45, 2.95, 41.17], [5.82, 2.11, 39.88], [1.08, 3.79, 39.88], [3.45, 2.95, 38.48], [5.83, 4.63, 38.48], [1.07, 3.79, 37.09], [5.83, 2.11, 37.09], [5.83, 4.63, 35.79], [3.45, 2.95, 35.68], [5.8, 2.18, 34.29], [1.1, 3.78, 34.27], [3.38, 2.79, 32.78], [5.94, 4.76, 33.18], [1.34, 1.63, 30.59], [6.03, 2.67, 31.52], [5.83, 9.66, 43.79], [1.07, 1.27, 43.88], [3.41, 0.41, 42.68], [1.11, 8.85, 42.68], [1.08, 1.27, 41.19], [5.83, 9.66, 41.17], [1.07, 8.82, 39.88], [3.45, 0.44, 39.88], [5.83, 9.66, 38.48], [1.07, 1.27, 38.48], [3.45, 0.43, 37.09], [1.07, 8.82, 37.09], [1.08, 1.3, 35.77], [5.83, 9.69, 35.79], [1.14, 8.92, 34.29], [3.47, 0.47, 34.4], [5.82, 9.68, 33.13], [0.99, 1.25, 33.1], [3.33, 0.17, 31.78], [1.21, 8.54, 31.4], [1.07, 6.31, 43.79], [3.45, 7.98, 43.88], [5.79, 7.12, 42.68], [3.49, 5.49, 42.68], [3.45, 7.98, 41.19], [1.08, 6.31, 41.17], [3.45, 5.47, 39.88], [5.83, 7.15, 39.88], [1.07, 6.31, 38.48], [3.45, 7.98, 38.48], [5.83, 7.15, 37.09], [3.45, 5.47, 37.09], [3.42, 7.96, 35.67], [1.12, 6.29, 35.8], [3.49, 5.36, 34.21], [5.82, 7.19, 34.38], [1.1, 6.42, 33.19], [3.55, 7.79, 32.91], [6.0, 7.18, 31.55], [4.26, 5.03, 31.3]], "largest_force_eV_per_A": 0.043}, "notes_on_the_results": {"warnings": ["Sr₃GeO's bare levels, and so the dipole, are those of its partly filled plane, and may be far from a real surface's. So may the line-up, where the crystals hardly bond.", "The Fermi level has reached r²SCAN's own valence band, whose carriers hold it back, so the barriers are less sure. The edges are read just behind the relaxed atoms.", "A negative barrier's size isn't reliable, since the edges were corrected after the charge had settled, and the k-mesh misses the band's extremum. It means that there is little or no barrier, and that the other is about the gap.", "The joined cell has rearranged, moving an atom of Pd in Pd₃Sn by 2.4 Å, and another search could end elsewhere."]}, "run_times": ["structure search with the learned potential PET-MAD and D3 (130 atoms): 431 s on 16 vCPUs (AMD EPYC).", "r²SCAN+rVV10 potentials and edges of a bulk crystal in our DFT code (20 atoms): 9 s on 16 vCPUs (AMD EPYC).", "HSE06 band edges of a bulk crystal in our DFT code (20 atoms): 9 s on 60 vCPUs (AMD EPYC).", "r²SCAN+rVV10 relaxation of a slab in our DFT code, 7 runs (60 to 130 atoms): 45 to 783 s each on 16 vCPUs (AMD EPYC, Intel Xeon).", "r²SCAN+rVV10 single point of a slab in our DFT code, 3 runs (130 atoms): 396 to 502 s each on 60 vCPUs (Intel Xeon).", "r²SCAN+rVV10 single point of a slab in our DFT code, 4 runs (60 to 70 atoms): 89 to 208 s each on 16 vCPUs (AMD EPYC, Intel Xeon)."]}